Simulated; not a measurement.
{"formula": "Li3MgRh2O6", "space_group": "C2/m", "property": "magnetic ground state among collinear orders", "method": {"name": "r²SCAN", "program": "dft", "known_error": "On oxides and halides that come out as metals without a U in our tests, it told rightly whether a magnet has a net moment or is an antiferromagnet in 25 of 44, and gave moments to 32 of 38 that have no magnetic order. Its competing phases and elements may have used any of our builds. Put on one zero, their energies agreed within 0.13 meV per atom in nine of ten, but about one magnetic run in fifty ended in another state."}, "notes": ["The moments are spins alone, and a site's is that within a sphere whose radius is about 0.4 of its atom's shortest bond.", "A label such as O1 counts that element's sites, in the structure's order.", "Without a U, r²SCAN can turn an insulating oxide or halide with moments into a metal.", "r²SCAN can give a metal moments that are too large, or that the real one lacks, and can choose the wrong order."], "caution": "Some of these results are doubtful; see the notes after them.", "structure": {"cell": {"a": 5.131, "b": 8.889, "c": 5.104, "beta": 109.52}, "sites": [["Li", "2a", 0, 0, 0], ["Li", "4g", 0, 0.3293, 0], ["Mg", "2d", 0, 0.5, 0.5], ["Rh", "4h", 0, 0.1665, 0.5], ["O", "4i", 0.239, 0, 0.7339], ["O", "8j", 0.2467, 0.3308, 0.7333]], "relaxed_in": "r²SCAN", "starting_structure": "a guess, made by putting other elements into another crystal's structure, and relaxing or resizing it with learned potentials"}, "values": {"magnetic_order": "antiferromagnetic", "kind_of_order_is_decided_in_this_method": false, "net_moment_μB_per_formula_unit": 0.0, "site_moments_μB": {"Rh": [0.3, -0.3], "O1": [0.04, -0.04], "O2": [0.04, -0.04]}, "list_of_orders": [{"order": "the ground state's order (spins opposed in none of the Rh–Rh pairs at 2.96 Å, all at 5.11 Å and none at 5.13 Å)", "energy_meV_per_magnetic_atom": -1.0}, {"order": "parallel spins", "energy_meV_per_magnetic_atom": 0}, {"order": "spins opposed in 1/3 of the Rh–Rh pairs at 2.96 Å, 1/4 at 5.11 Å and 2/3 at 5.13 Å", "energy_meV_per_magnetic_atom": 17.1}, {"order": "spins opposed in 1/3 of the Rh–Rh pairs at 2.96 Å, none at 5.11 Å and 2/3 at 5.13 Å", "energy_meV_per_magnetic_atom": 17.2}]}, "ground_state": {"method": "r²SCAN", "program": "dft", "energy_above_hull_meV_per_atom": 0}, "notes_on_the_results": {"notes": ["By their coarse meshes of k-points, the list's energies can be several meV off.", "The magnetic order is undecided, since the lowest states are too close to rank with confidence. One of them has a net moment of 1.0 μB per formula unit, and the values are for another. Spins are parallel out to 2.96 Å, and opposed in all of the Rh–Rh pairs at 5.11 Å and in none at 5.13 Å. The spins form alternating (001) layers, 4.8 Å apart.", "This is the lowest state found from 14 collinear starts. The list's distances and energies, per Rh, are from rougher runs with fewer k-points, on the structure relaxed from parallel spins. With the full k-points, and relaxed only where that promised a gain, this state lies 0.6 meV per Rh below parallel spins. Relaxing this order promised next to no gain, so its structure is the one to which the parallel start relaxed. The list leaves out further states, from +17.2 up.", "The ground state's Fermi level lies about 0.2 eV below a gap of about 2.0 eV, with 2 holes between them for every 24 atoms."]}}